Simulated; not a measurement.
{"material": "Pnma TcP₃(100) on P6₃mc ZnO(10-10)", "family": "junctions of semiconductors and insulators", "design": {"substrate": "ZnO", "film": "TcP3", "fit": 1}, "method": "One abrupt interface between two stoichiometric slabs in vacuum, at 0 K, with the film strained to the substrate. Indices are on the axes of each space group's standard setting. Each crystal was relaxed beforehand in r²SCAN+rVV10 in VASP. The learned potential PET-MAD ranked its faces and endings, and with D3 chose the arrangement, and but for magnetic metals and some other magnets set the film's thinning and inner displacements and each slab's far face, which DFT holds as they are. r²SCAN+rVV10 in our DFT code (PAW, 480 eV, dipole correction) relaxed up to 6 Å on each side of the interface, and the same atoms of each slab alone, for up to three pairs of endings. The values are those of the pair with the highest work of separation less the cost of its two cuts, which is the potential's less what the bare slabs gain in DFT. Band edges are those of the unstrained bulk crystals in HSE06, plus any spin–orbit shift from r²SCAN in VASP, lined up by the atoms' potentials in each slab's middle, and followed to the interface along any field there.", "check_against_measurements": {"summary": "The valence offsets were compared with published measurements on 103 pairs, whatever face was measured, and the conduction offsets on 40, many of them derived from measured gaps. They were 0.91 and 0.93 eV off (root mean square). Half of the valence offsets were within 0.38 eV, but 19 missed by over 1 eV, and the worst by 3.9 eV. Sorted afterwards, those with a face that is said to be made neutral by a partly filled plane, or with a warning of a field, did no better than predicting no change, and those with a gap of over 6 eV were about 1.2 eV off. The work and the dipole are unchecked. About a fifth of the library was added after this comparison: most of its magnets, ordered alloys and semimetals, every crystal of over 24 atoms, and those with Pr, Nd or a noble gas.", "properties": {"valence offset": {"bar": "missed, with a mean error in a change of 0.92 eV, against a bar of 0.35 and 1.76 for predicting no change", "least_change_taken_as_resolved": "0.95 eV"}, "conduction offset": {"bar": "missed, with a mean error in a change of 0.70 eV, against a bar of 0.35 and 1.42 for predicting no change", "least_change_taken_as_resolved": "0.95 eV"}}}, "warnings": ["Nothing tests how far the two crystals would react in time, or whether this interface could be grown. Other faces, endings or oxygen contents can give very different values."], "caution": "Some of these results are doubtful; see the notes after them.", "substrate": {"formula": "ZnO", "space_group": "P6_3mc", "lattice_lengths_A": [3.232, 3.232, 5.202], "face": "(10-10)", "cells_in_the_ending": 1, "outer_planes_before_relaxing": "ZnO, ZnO at 0.9 Å, ZnO at 2.8 Å", "on_the_relaxed_bare_face": "each element's outermost atom lies at a depth of 0.0 Å for O and 0.3 Å for Zn", "hse06_gap_eV": 2.52, "r2scan_rvv10_gap_without_spin_orbit_coupling_eV": 1.19, "spin_orbit_coupling_included": true, "bare_ionisation_energy_eV": 7.07, "bare_electron_affinity_eV": 4.55}, "film": {"formula": "TcP3", "space_group": "Pnma", "lattice_lengths_A": [15.343, 3.106, 5.129], "face": "(100)", "cells_in_the_ending": 1, "outer_planes_before_relaxing": "P, Tc at 0.9 Å, P at 1.4 Å, P at 3.0 Å", "on_the_relaxed_bare_face": "each element's outermost atom lies at a depth of 0.0 Å for P and 1.0 Å for Tc", "note": "The lattice lengths are the unstrained crystal's, and the bare levels the strained film's.", "hse06_gap_eV": 0.95, "r2scan_rvv10_gap_without_spin_orbit_coupling_eV": 0.52, "spin_orbit_coupling_included": true, "bare_ionisation_energy_eV": 5.62, "bare_electron_affinity_eV": 4.67}, "fit": "1 cell of TcP₃(100) on 1 of ZnO(10-10), with [010] along [1-210], in 16.8 Å² and 56 atoms; the film is strained by +4.1% and +1.4% in the plane and −0.6% along its normal", "values": {"valence_offset_eV": 2.02, "conduction_offset_eV": 0.45, "work_of_separation_J_per_m2": 1.52, "shortest_distance_across_A": 1.7, "interface_dipole_eV": 0.58, "alignment": "staggered (type II), with the lower conduction edge in ZnO and the higher valence edge in TcP₃"}, "standard_errors": {"valence_offset_eV": 0.2, "conduction_offset_eV": 0.2, "interface_dipole_eV": 0.2}, "definitions": {"valence_offset_eV": "The film's valence edge less the substrate's.", "conduction_offset_eV": "The film's conduction edge less the substrate's.", "work_of_separation_J_per_m2": "The energy to part the interface into two relaxed slabs, with the film still strained.", "shortest_distance_across_A": "The shortest distance between an atom of the substrate and one of the film.", "interface_dipole_eV": "How far joining raises the film's levels against the substrate's, from where a common vacuum level puts them.", "standard_errors": "Rough allowances for tied endings, a field in a slab, charge in r²SCAN's bands or a semimetal's gap on the k-mesh. They aren't statistical, and leave out the method's own error."}, "search": ["the learned potential PET-MAD, with D3's dispersion, relaxed 32 placings, and has a work of separation of 1.87 J/m² for this one", "ZnO ends, before relaxing and in one cell of its face, in ZnO, ZnO at 0.9 Å, ZnO at 2.8 Å", "TcP₃ ends, before relaxing and in one cell of its face, in P, Tc at 0.9 Å, P at 1.4 Å, P at 3.0 Å"], "other_endings": [], "bonding": "shortest distance across 1.70 Å (P–O, the film's atom first); contacts within 1.17 times their covalent radii and 0.7 Å of both atoms' shortest: P–O 5.9 per nm² at 1.70 Å, Tc–Zn 11.9 per nm² at 2.82 Å", "structure": {"cell_A": [[3.232, 0.0, 0.0], [0.0, 5.202, 0.0], [0.0, 0.0, 57.6]], "symbols": "Zn O Zn O Zn O Zn O Zn O Zn O Zn O Zn O Zn O Zn O Zn O Zn O Zn O Zn O Zn O Zn O P Tc P P P P Tc P P Tc P P P P Tc P P Tc P P P P Tc P", "substrate_atoms": 32, "positions_from_the_learned_potential_A": [[1.61, 5.03, 7.47], [1.61, 3.22, 7.14], [3.23, 2.61, 7.94], [3.23, 0.64, 8.07], [3.23, 5.19, 9.97], [3.23, 3.23, 9.9], [1.62, 2.62, 10.82], [1.61, 0.64, 10.85], [1.62, 0.0, 12.7], [1.62, 3.23, 12.7], [3.23, 2.6, 13.64], [3.23, 0.63, 13.64], [3.23, 0.0, 15.5], [3.23, 3.23, 15.5], [1.62, 2.6, 16.44], [1.62, 0.63, 16.44], [1.62, 0.0, 18.3], [1.62, 3.23, 18.3], [3.23, 2.6, 19.23], [3.23, 0.63, 19.23], [3.23, 0.0, 21.1], [3.23, 3.23, 21.1], [1.62, 2.6, 22.03], [1.62, 0.63, 22.03], [1.61, 5.19, 23.86], [1.62, 3.22, 23.91], [0.0, 2.58, 24.8], [3.23, 0.6, 24.85], [0.0, 5.13, 26.64], [0.0, 3.17, 26.69], [1.62, 2.75, 27.82], [1.62, 0.58, 27.73], [3.23, 0.34, 50.46], [1.62, 1.88, 49.61], [0.0, 3.66, 49.33], [1.63, 0.85, 47.64], [0.01, 4.55, 47.28], [1.63, 1.82, 45.66], [0.01, 3.5, 45.18], [1.63, 0.02, 44.33], [0.01, 2.62, 42.97], [1.63, 0.9, 42.13], [0.01, 4.43, 41.64], [1.63, 1.97, 40.03], [0.01, 3.47, 39.65], [1.63, 1.01, 38.04], [0.01, 4.53, 37.55], [1.63, 2.81, 36.71], [0.02, 0.21, 35.35], [1.63, 1.93, 34.51], [0.01, 3.6, 34.04], [1.63, 0.85, 32.44], [0.01, 4.55, 32.04], [1.62, 1.83, 30.46], [0.01, 3.55, 29.99], [1.62, 5.13, 29.3]], "relaxed_positions_A": [[1.61, 5.03, 7.47], [1.61, 3.22, 7.14], [3.23, 2.61, 7.94], [3.23, 0.64, 8.07], [3.23, 5.19, 9.97], [3.23, 3.23, 9.9], [1.62, 2.62, 10.82], [1.61, 0.64, 10.85], [1.62, 0.0, 12.7], [1.62, 3.23, 12.7], [3.23, 2.6, 13.64], [3.23, 0.63, 13.64], [3.23, 0.0, 15.5], [3.23, 3.23, 15.5], [1.62, 2.6, 16.44], [1.62, 0.63, 16.44], [1.62, 0.0, 18.3], [1.62, 3.23, 18.3], [3.23, 2.6, 19.23], [3.23, 0.63, 19.23], [3.23, 0.0, 21.1], [3.23, 3.23, 21.1], [1.62, 2.6, 22.03], [1.62, 0.63, 22.03], [1.62, 5.18, 23.88], [1.62, 3.21, 23.9], [0.0, 2.57, 24.82], [3.23, 0.59, 24.86], [0.0, 5.13, 26.67], [0.0, 3.17, 26.68], [1.62, 2.76, 27.8], [1.62, 0.61, 27.72], [3.22, 0.38, 50.46], [1.61, 1.91, 49.61], [-0.01, 3.7, 49.33], [1.62, 0.89, 47.64], [0.0, 4.58, 47.28], [1.62, 1.86, 45.67], [0.0, 3.53, 45.18], [1.62, 0.06, 44.33], [0.0, 2.66, 42.98], [1.62, 0.93, 42.13], [0.0, 4.46, 41.65], [1.62, 2.0, 40.03], [0.0, 3.5, 39.65], [1.62, 1.04, 38.04], [0.0, 4.57, 37.55], [1.62, 2.85, 36.71], [0.01, 0.24, 35.36], [1.62, 1.97, 34.51], [0.01, 3.64, 34.03], [1.62, 0.89, 32.43], [0.01, 4.59, 32.04], [1.62, 1.87, 30.45], [0.01, 3.6, 29.95], [1.62, 5.2, 29.31]], "largest_force_eV_per_A": 0.013}, "notes_on_the_results": {"warnings": ["The slab of ZnO carries a field, by which its levels are put 0.19 eV lower at the interface than in its middle. The values are less sure for that.", "In r²SCAN's narrower gaps the two crystals' bands overlap, so charge that passes between them may make the offsets too small."]}, "run_times": ["structure search with the learned potential PET-MAD and D3 (56 atoms): 127 s on 16 vCPUs (AMD EPYC).", "r²SCAN+rVV10 potentials and edges of a bulk crystal in our DFT code, 2 runs (4 to 16 atoms): 4 s each on 16 vCPUs (AMD EPYC).", "HSE06 band edges of a bulk crystal in our DFT code, 2 runs (4 to 16 atoms): 11 to 13 s each on 16 vCPUs (AMD EPYC, Intel Xeon).", "r²SCAN+rVV10 relaxation of a slab in our DFT code, 3 runs (24 to 56 atoms): 24 to 168 s each on 16 vCPUs (AMD EPYC, Intel Xeon).", "r²SCAN+rVV10 single point of a slab in our DFT code, 3 runs (24 to 56 atoms): 15 to 35 s each on 16 vCPUs (AMD EPYC)."]}